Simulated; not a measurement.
{"property": "local vibrational modes of a defect", "host": "Hf₀.₅Zr₀.₅O₂ in hafnia's polar orthorhombic form, with Hf and Zr in alternate (001) planes", "formula": "HfZrO4", "defect": "F on a site of O", "symbol": "F_O", "charge": "-1", "space_group_of_the_host": "Pc", "series": ["Local modes of an atom on a site of O in Hf₀.₅Zr₀.₅O₂ in hafnia's polar orthorhombic form, with Hf and Zr in alternate (001) planes", "Local modes of F_O in Hf₀.₅Zr₀.₅O₂ in hafnia's polar orthorhombic form, with Hf and Zr in alternate (001) planes, by charge", "Local modes of F_O(-1) across hosts"], "method": "Every value is calculated by DFT, and not measured, in the plane-wave PAW program VASP 6.6.1, and is in the meta-GGA r²SCAN unless it's under another method's name. The cell has 96 sites, on the lattice of r²SCAN in our DFT code, with one mean-value k-point, a cutoff of 500 eV and the PAW files F_GW_new, Hf_sv_GW, O_GW_new and Zr_sv_GW. Its charge has a uniform background, and its forces no correction for that. Each run began with a rough one in PBEsol, from neutral atoms, whose mismatch in charge can set off a BRMIX warning there. The form and spin that it starts from were the lowest at this charge in HSE06, in a search of many sites, shapes and spins in our DFT code, on an earlier build, in which this charge is stable for some Fermi levels. That leaves out states whose carrier spreads into the host's bands. Such a search misses a lower form in about 4% of cases. r²SCAN relaxed that start, and moved the light atom (F#1) by ±0.02 Å along three axes. The other force constants began as the perfect supercell's in r²SCAN, with guessed springs for new bonds. Those that a local mode needs were then calculated, by further moves along it, until at least 95% of it lay along calculated moves. That analysis is by our own code. To compare methods, the screened hybrid HSE06 and the GGAs PBEsol and RPBE were each set to relax the defect in that cell, and to move one light atom there along its stiffest axis. All keep that one lattice. Each method's own would change its values. There is no dispersion term, spin–orbit coupling, temperature or zero-point expansion of the lattice.", "lab_check": "For modes of heavier atoms, r²SCAN passed a check against 45 measured lines in semiconductors, with none in an oxide. It found no mode for one. Its harmonic values of the rest were 2.0% off on average and 9% at worst, and its changes between defects in one host were 8% off, with the right sign in 269 of the 270 that were over 3%. HSE06 was about 2% off, and PBEsol and RPBE 3 to 4% too low. Over both H and heavier atoms, 45 isotope shifts were 4.6% off. Most of the measured lines were read in abstracts, reviews and tables, and no mode in a gap of the host's bands was among them.", "known_error": "In 95 defects in oxides, nitrides and other crystals with wide gaps, a cell of about twice this size changed local modes by 0.5% on average and 2.6% at most, but for one that relaxed otherwise. A 2×2×2 k-mesh changed those of about 120 defects by 0.2% on average and 3% at most. Harder PAW files at 950 eV changed 115 defects' modes by 0.5% on average and 7% at most. Moving every atom changed three defects' by at most 0.2%. A mode near a band's edge can count as local in one cell and not in another, and one can be missed if it's weakly localised, above all in a gap, or if it lies mostly on a displaced neighbour. Under 1,000 cm⁻¹ HSE06's values, which come from its forces, are now and then rough. ", "definitions": "A local mode here lies outside the perfect crystal's phonon bands (over 1% above their top, or in a gap and 2.5% clear of them), and has at least 30% of its kinetic energy on the light atoms and their neighbours. The defect's other atoms may have modes of their own, which are given apart, and only where they were calculated and lie over 2% above the bands. The point group is that of the atoms within about 3 Å of the defect, to 0.05 Å. Modes that it makes degenerate are given as one, at their mean, since the cell's shape and its k-points can split them, and can lower the point group too. Wavenumbers are harmonic unless they're called anharmonic, and are for each element's commonest isotope. Whether a mode shows in infrared absorption or Raman scattering isn't calculated. A light atom's force constants and own wavenumbers are with every other atom held, along its three principal axes, and aren't lines of a spectrum. Its quartiles are those of the wavenumbers among which its kinetic energy along that axis is shared once all atoms move. Inside the host's bands these are rough, since they rest mostly on the perfect crystal's force constants, and are no sharp lines. A small v is a vacancy.", "notes": ["In the search this charge was not stable in r²SCAN, so it may not occur in equilibrium."], "structure_in_r²SCAN": {"shape": "One F lies on a 3-fold site of O, with 2 Zr at 2.22 to 2.24 Å, 1 Hf at 2.26 Å and 6 O at 2.44 to 2.82 Å. Of the host's other atoms, these have drawn together: Hf–O from 3.28 to 2.62 Å.", "point_group": "C1", "atoms_Å": {"F#1": "0.000 0.000 0.000", "Zr#2": "-1.148 -1.739 0.764", "Zr#3": "1.849 1.050 0.694", "Hf#4": "-0.661 1.005 -1.917", "O#5": "-2.356 -0.393 -0.492", "O#6": "0.742 2.281 -0.616", "O#7": "2.566 -0.689 -0.066", "O#8": "1.183 0.015 2.468"}, "largest_force_left_eV/Å": 0.004}, "electrons_in_r²SCAN": {"net_spin_μB": 0, "least_gap_within_one_spin_at_the_k_point_eV": 0.97, "energies_of_other_net_spins_above_it_unrelaxed_eV": {"2 μB": 0.75}}, "top_of_the_host's_phonon_bands_in_r²SCAN": "784 cm⁻¹, from the force constants of a perfect cell of 144 sites. Those lack the long-range field of the longest longitudinal optical waves, which may lie higher, or in a gap. Without that field a gap among the optical bands can also close, and a mode in it then isn't listed.", "local_modes": "In r²SCAN none was found about F#1, whose motion is shared among the host's own modes, or only weakly localised.", "light_atoms_in_r²SCAN": [{"atom": "F#1", "neighbours_Å": {"Zr#2": 2.219, "Zr#3": 2.237, "Hf#4": 2.263, "O#5": 2.439, "O#6": 2.476, "O#7": 2.658, "O#8": 2.737}, "principal_axes": [{"axis": "-0.78 -0.62 0.07", "force_constant_eV/Å²": 13.6, "own_wavenumber_cm⁻¹": 441, "quartiles_cm⁻¹": [370, 430, 500]}, {"axis": "-0.50 0.56 -0.66", "force_constant_eV/Å²": 8.02, "own_wavenumber_cm⁻¹": 339, "quartiles_cm⁻¹": [250, 330, 380]}, {"axis": "-0.37 0.55 0.75", "force_constant_eV/Å²": 3.29, "own_wavenumber_cm⁻¹": 217, "quartiles_cm⁻¹": [170, 180, 220]}]}], "own_wavenumber_of_F#1_along_its_stiffest_axis": {"by_method_cm⁻¹": {"r²SCAN": 441, "HSE06": 426, "PBEsol": 414, "RPBE": 443}, "methods'_range_as_%_of_their_mean": 6.7}, "bonds_by_method_Å": {"mean from F#1 to Zr#2 and Zr#3": {"r²SCAN": 2.228, "HSE06": 2.236, "PBEsol": 2.238, "RPBE": 2.224}}, "host_crystal": {"primitive_cell_Å": ["0.0000 5.0511 0.0000", "-0.0077 0.0000 5.0781", "5.2654 0.0000 -0.0080"], "supercell_matrices": {"96 sites": [[0, 0, 2], [1, 2, 0], [-2, 0, 1]]}}, "run_times": ["r²SCAN relaxation, force constants and local modes, in VASP, in the small cell (96 atoms): 3,119 s on 16 vCPUs (Intel Xeon).", "HSE06 relaxation and displacements, in VASP, in the small cell (96 atoms): 6,685 s on 32 vCPUs (AMD EPYC).", "PBEsol relaxation and displacements, in VASP, in the small cell (96 atoms): 1,237 s on 16 vCPUs (Intel Xeon).", "RPBE relaxation and displacements, in VASP, in the small cell (96 atoms): 889 s on 16 vCPUs (AMD EPYC).", "r²SCAN single point at another spin, in VASP, in the small cell (96 atoms): 553 s on 16 vCPUs (AMD EPYC)."]}